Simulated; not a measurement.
{"material": "Pnma YCuS₂(100) on C2/m Ga₂O₃(100)", "family": "junctions of semiconductors and insulators", "design": {"substrate": "Ga2O3", "film": "YCuS2", "fit": 1}, "method": "One abrupt interface between two stoichiometric slabs in vacuum, at 0 K, with the film strained to the substrate. Indices are on the axes of each space group's standard setting. Each crystal was relaxed beforehand in r²SCAN+rVV10 in VASP. The learned potential PET-MAD ranked its faces and endings, and with D3 chose the arrangement, and but for magnetic metals and some other magnets set the film's thinning and inner displacements and each slab's far face, which DFT holds as they are. r²SCAN+rVV10 in our DFT code (PAW, 480 eV, dipole correction) relaxed up to 6 Å on each side of the interface, and the same atoms of each slab alone, for up to three pairs of endings. The values are those of the pair with the highest work of separation less the cost of its two cuts, which is the potential's less what the bare slabs gain in DFT. Band edges are those of the unstrained bulk crystals in HSE06, plus any spin–orbit shift from r²SCAN in VASP, lined up by the atoms' potentials in each slab's middle, and followed to the interface along any field there.", "check_against_measurements": {"summary": "The valence offsets were compared with published measurements on 103 pairs, whatever face was measured, and the conduction offsets on 40, many of them derived from measured gaps. They were 0.91 and 0.93 eV off (root mean square). Half of the valence offsets were within 0.38 eV, but 19 missed by over 1 eV, and the worst by 3.9 eV. Sorted afterwards, those with a face that is said to be made neutral by a partly filled plane, or with a warning of a field, did no better than predicting no change, and those with a gap of over 6 eV were about 1.2 eV off. The work and the dipole are unchecked. About a fifth of the library was added after this comparison: most of its magnets, ordered alloys and semimetals, every crystal of over 24 atoms, and those with Pr, Nd or a noble gas.", "properties": {"valence offset": {"bar": "missed, with a mean error in a change of 0.92 eV, against a bar of 0.35 and 1.76 for predicting no change", "least_change_taken_as_resolved": "0.95 eV"}, "conduction offset": {"bar": "missed, with a mean error in a change of 0.70 eV, against a bar of 0.35 and 1.42 for predicting no change", "least_change_taken_as_resolved": "0.95 eV"}}}, "known_limit": "Our DFT code often warns that a k-mesh, which is shifted off Γ, lacks the crystal's symmetry. For 107 bulk crystals with that warning, the HSE06 gaps were within 0.1 eV of VASP's. Its effect on the slabs is untested.", "warnings": ["Nothing tests how far the two crystals would react in time, or whether this interface could be grown. Other faces, endings or oxygen contents can give very different values."], "substrate": {"formula": "Ga2O3", "space_group": "C2/m", "lattice_lengths_A": [12.235, 3.04, 5.807], "face": "(100)", "cells_in_the_ending": 1, "outer_planes_before_relaxing": "GaO₂, Ga at 1.0 Å, O₂ at 2.1 Å", "on_the_relaxed_bare_face": "each element's outermost atom lies at a depth of 0.0 Å for O and 0.3 Å for Ga", "hse06_gap_eV": 4.17, "r2scan_rvv10_gap_without_spin_orbit_coupling_eV": 2.97, "spin_orbit_coupling_included": true, "bare_ionisation_energy_eV": 8.13, "bare_electron_affinity_eV": 3.97}, "film": {"formula": "YCuS2", "space_group": "Pnma", "lattice_lengths_A": [13.398, 3.93, 6.229], "face": "(100)", "cells_in_the_ending": 1, "outer_planes_before_relaxing": "S, Y at 0.9 Å, CuS at 2.2 Å", "on_the_relaxed_bare_face": "each element's outermost atom lies at a depth of 0.0 Å for S, 1.1 Å for Y and 2.1 Å for Cu", "note": "The lattice lengths are the unstrained crystal's, and the bare levels the strained film's.", "hse06_gap_eV": 2.65, "r2scan_rvv10_gap_without_spin_orbit_coupling_eV": 1.89, "spin_orbit_coupling_included": true, "bare_ionisation_energy_eV": 6.24, "bare_electron_affinity_eV": 3.59}, "fit": "3 cells of YCuS₂(100) on 4 of Ga₂O₃(100), with [001] along [010], in 70.6 Å² and 232 atoms; the film is strained by −1.5% and −2.4% in the plane and +2.2% along its normal", "values": {"valence_offset_eV": 2.72, "conduction_offset_eV": 1.21, "work_of_separation_J_per_m2": 0.42, "shortest_distance_across_A": 2.36, "interface_dipole_eV": 0.83, "alignment": "staggered (type II), with the lower conduction edge in Ga₂O₃ and the higher valence edge in YCuS₂"}, "standard_errors": {}, "definitions": {"valence_offset_eV": "The film's valence edge less the substrate's.", "conduction_offset_eV": "The film's conduction edge less the substrate's.", "work_of_separation_J_per_m2": "The energy to part the interface into two relaxed slabs, with the film still strained.", "shortest_distance_across_A": "The shortest distance between an atom of the substrate and one of the film.", "interface_dipole_eV": "How far joining raises the film's levels against the substrate's, from where a common vacuum level puts them."}, "search": ["the learned potential PET-MAD, with D3's dispersion, relaxed 32 placings, and has a work of separation of 0.48 J/m² for this one", "Ga₂O₃ ends, before relaxing and in one cell of its face, in GaO₂, Ga at 1.0 Å, O₂ at 2.1 Å", "YCuS₂ ends, before relaxing and in one cell of its face, in S, Y at 0.9 Å, CuS at 2.2 Å"], "other_endings": [], "bonding": "shortest distance across 2.36 Å (Y–O, the film's atom first); contacts within 1.17 times their covalent radii and 0.7 Å of both atoms' shortest: Y–O 5.7 per nm² at 2.36–2.67 Å, S–Ga 2.8 per nm² at 2.38 Å", "structure": {"cell_A": [[6.079, 0.0, 0.0], [0.0, 11.614, 0.0], [0.0, 0.0, 56.0]], "symbols": "O O Ga Ga O O Ga Ga O O O O Ga Ga O O Ga Ga O O O O Ga Ga O O Ga Ga O O O O Ga Ga O O Ga Ga O O O O Ga Ga O O Ga Ga O O O O Ga Ga O O Ga Ga O O O O Ga Ga O O Ga Ga O O O O Ga Ga O O Ga Ga O O O O Ga Ga O O Ga Ga O O O O Ga Ga O O Ga Ga O O O O Ga Ga O O Ga Ga O O O O Ga Ga O O Ga Ga O O O O Ga Ga O O Ga Ga O O O O Ga Ga O O Ga Ga O O O O Ga Ga O O Ga Ga O O O O Ga Ga O O Ga Ga O O S Y Cu S S Cu Y S S Y Cu S S Cu Y S S Y Cu S S Cu Y S S Y Cu S S Cu Y S S Y Cu S S Cu Y S S Y Cu S S Cu Y S S Y Cu S S Cu Y S S Y Cu S S Cu Y S S Y Cu S S Cu Y S", "substrate_atoms": 160, "positions_from_the_learned_potential_A": [[1.52, 1.22, 6.54], [1.52, 4.52, 6.56], [6.08, 5.78, 6.82], [1.52, 2.87, 7.42], [6.08, 2.85, 8.48], [6.08, 11.61, 8.71], [1.52, 5.77, 9.73], [3.04, 2.96, 10.43], [1.52, 4.15, 10.57], [1.52, 1.57, 10.64], [0.0, 2.75, 12.46], [3.04, 0.14, 12.54], [1.52, 1.35, 12.62], [0.0, 4.34, 13.43], [1.52, 4.3, 14.47], [1.52, 1.48, 14.55], [0.0, 1.44, 15.59], [1.52, 4.43, 16.4], [0.0, 5.64, 16.48], [0.0, 3.03, 16.57], [1.52, 4.21, 18.4], [1.52, 1.6, 18.49], [0.0, 2.81, 18.57], [1.52, 5.8, 19.37], [0.0, 5.76, 20.41], [0.0, 2.94, 20.5], [1.52, 2.9, 21.53], [3.04, 0.08, 22.34], [1.52, 1.29, 22.42], [1.52, 4.49, 22.51], [6.07, 5.66, 24.4], [3.07, 3.1, 24.46], [1.54, 4.28, 24.58], [6.06, 1.44, 25.32], [1.57, 1.43, 26.24], [1.59, 4.38, 26.6], [0.03, 4.37, 27.63], [1.53, 1.38, 28.09], [0.12, 2.67, 28.41], [0.08, 0.13, 28.24], [1.52, 7.03, 6.54], [1.52, 10.33, 6.56], [6.08, 11.58, 6.82], [1.52, 8.67, 7.42], [6.08, 8.66, 8.48], [6.08, 5.8, 8.71], [1.52, 11.58, 9.73], [3.04, 8.76, 10.43], [1.52, 9.96, 10.57], [1.52, 7.38, 10.64], [0.0, 8.56, 12.46], [3.04, 5.95, 12.54], [1.52, 7.16, 12.62], [0.0, 10.15, 13.43], [1.52, 10.11, 14.47], [1.52, 7.29, 14.55], [0.0, 7.25, 15.59], [1.52, 10.24, 16.4], [0.0, 11.45, 16.48], [0.0, 8.84, 16.57], [1.52, 10.01, 18.4], [1.52, 7.41, 18.49], [0.0, 8.62, 18.57], [1.52, 11.61, 19.37], [0.0, 11.56, 20.41], [0.0, 8.75, 20.5], [1.52, 8.71, 21.53], [3.04, 5.89, 22.34], [1.52, 7.1, 22.42], [1.52, 10.3, 22.51], [6.05, 11.48, 24.34], [3.05, 8.86, 24.36], [1.5, 10.04, 24.42], [6.04, 7.27, 25.32], [1.55, 7.23, 26.23], [1.48, 10.19, 26.29], [6.06, 10.18, 27.34], [1.52, 7.33, 28.08], [0.08, 8.59, 28.22], [0.1, 6.07, 28.43], [4.56, 1.22, 6.54], [4.56, 4.52, 6.56], [3.04, 5.78, 6.82], [4.56, 2.87, 7.42], [3.04, 2.85, 8.48], [3.04, 11.61, 8.71], [4.56, 5.77, 9.73], [6.08, 2.96, 10.43], [4.56, 4.15, 10.57], [4.56, 1.57, 10.64], [3.04, 2.75, 12.46], [6.08, 0.14, 12.54], [4.56, 1.35, 12.62], [3.04, 4.34, 13.43], [4.56, 4.3, 14.47], [4.56, 1.48, 14.55], [3.04, 1.44, 15.59], [4.56, 4.43, 16.4], [3.04, 5.64, 16.48], [3.04, 3.03, 16.57], [4.56, 4.21, 18.4], [4.56, 1.6, 18.49], [3.04, 2.81, 18.57], [4.56, 5.8, 19.37], [3.04, 5.76, 20.41], [3.04, 2.94, 20.5], [4.56, 2.9, 21.53], [6.08, 0.08, 22.34], [4.56, 1.29, 22.42], [4.56, 4.49, 22.51], [3.06, 5.65, 24.37], [6.08, 3.1, 24.54], [4.57, 4.29, 24.56], [3.09, 1.46, 25.24], [4.53, 1.41, 26.4], [4.55, 4.38, 26.64], [3.06, 4.36, 27.73], [4.7, 1.42, 28.35], [2.99, 2.61, 28.64], [2.81, 11.56, 28.53], [4.56, 7.03, 6.54], [4.56, 10.33, 6.56], [3.04, 11.58, 6.82], [4.56, 8.67, 7.42], [3.04, 8.66, 8.48], [3.04, 5.8, 8.71], [4.56, 11.58, 9.73], [6.08, 8.76, 10.43], [4.56, 9.96, 10.57], [4.56, 7.38, 10.64], [3.04, 8.56, 12.46], [6.08, 5.95, 12.54], [4.56, 7.16, 12.62], [3.04, 10.15, 13.43], [4.56, 10.11, 14.47], [4.56, 7.29, 14.55], [3.04, 7.25, 15.59], [4.56, 10.24, 16.4], [3.04, 11.45, 16.48], [3.04, 8.84, 16.57], [4.56, 10.01, 18.4], [4.56, 7.41, 18.49], [3.04, 8.62, 18.57], [4.56, 11.61, 19.37], [3.04, 11.56, 20.41], [3.04, 8.75, 20.5], [4.56, 8.71, 21.53], [6.08, 5.89, 22.34], [4.56, 7.1, 22.42], [4.56, 10.3, 22.51], [3.06, 11.47, 24.32], [6.05, 8.85, 24.4], [4.55, 10.08, 24.45], [3.08, 7.27, 25.24], [4.52, 7.26, 26.4], [4.51, 10.19, 26.38], [2.96, 10.17, 27.31], [4.67, 7.33, 28.35], [2.85, 8.72, 28.48], [2.97, 6.09, 28.66], [1.52, 6.3, 49.46], [2.87, 4.37, 48.38], [0.72, 6.31, 47.33], [4.49, 6.31, 47.17], [1.49, 4.37, 46.1], [5.26, 4.37, 46.03], [2.99, 6.31, 44.82], [4.51, 4.37, 43.87], [1.47, 6.31, 42.6], [6.02, 4.38, 41.64], [2.27, 6.31, 40.47], [4.58, 6.3, 40.31], [1.49, 4.37, 39.31], [3.79, 4.37, 39.16], [0.05, 6.3, 37.98], [4.59, 4.36, 37.03], [1.55, 6.29, 35.75], [3.08, 4.36, 34.83], [0.83, 6.3, 33.6], [4.56, 6.28, 33.59], [1.59, 4.36, 32.46], [5.35, 4.36, 32.55], [3.12, 6.22, 31.16], [4.73, 4.35, 30.41], [1.52, 10.18, 49.46], [2.87, 8.24, 48.38], [0.72, 10.18, 47.33], [4.49, 10.18, 47.17], [1.49, 8.24, 46.1], [5.26, 8.25, 46.03], [2.99, 10.18, 44.82], [4.51, 8.24, 43.87], [1.47, 10.18, 42.6], [6.02, 8.25, 41.64], [2.27, 10.18, 40.47], [4.58, 10.17, 40.31], [1.49, 8.25, 39.31], [3.79, 8.24, 39.16], [0.05, 10.17, 37.98], [4.59, 8.23, 37.03], [1.55, 10.17, 35.75], [3.09, 8.25, 34.76], [0.8, 10.17, 33.61], [4.54, 10.17, 33.49], [1.65, 8.27, 32.37], [5.46, 8.19, 32.66], [2.89, 10.18, 30.5], [4.67, 8.23, 30.57], [1.52, 2.43, 49.46], [2.87, 0.5, 48.38], [0.72, 2.44, 47.33], [4.49, 2.43, 47.17], [1.49, 0.5, 46.1], [5.26, 0.5, 46.03], [2.99, 2.44, 44.82], [4.51, 0.5, 43.87], [1.47, 2.44, 42.6], [6.02, 0.51, 41.64], [2.27, 2.44, 40.47], [4.58, 2.43, 40.31], [1.49, 0.5, 39.31], [3.79, 0.5, 39.16], [0.05, 2.42, 37.98], [4.59, 0.49, 37.03], [1.55, 2.42, 35.75], [3.09, 0.46, 34.76], [0.83, 2.43, 33.6], [4.56, 2.44, 33.59], [1.65, 0.45, 32.37], [5.46, 0.53, 32.66], [3.12, 2.49, 31.17], [4.67, 0.5, 30.57]], "relaxed_positions_A": [[1.52, 1.22, 6.54], [1.52, 4.52, 6.56], [6.08, 5.78, 6.82], [1.52, 2.87, 7.42], [6.08, 2.85, 8.48], [6.08, 11.61, 8.71], [1.52, 5.77, 9.73], [3.04, 2.96, 10.43], [1.52, 4.15, 10.57], [1.52, 1.57, 10.64], [0.0, 2.75, 12.46], [3.04, 0.14, 12.54], [1.52, 1.35, 12.62], [0.0, 4.34, 13.43], [1.52, 4.3, 14.47], [1.52, 1.48, 14.55], [0.0, 1.44, 15.59], [1.52, 4.43, 16.4], [0.0, 5.64, 16.48], [0.0, 3.03, 16.57], [1.52, 4.21, 18.4], [1.52, 1.6, 18.49], [0.0, 2.81, 18.57], [1.52, 5.8, 19.37], [0.0, 5.76, 20.41], [0.0, 2.94, 20.5], [1.52, 2.9, 21.53], [3.04, 0.08, 22.34], [1.52, 1.29, 22.42], [1.52, 4.49, 22.51], [6.07, 5.66, 24.38], [3.07, 3.09, 24.43], [1.54, 4.28, 24.59], [6.07, 1.44, 25.34], [1.59, 1.42, 26.24], [1.6, 4.38, 26.58], [0.04, 4.39, 27.62], [1.55, 1.35, 28.1], [0.16, 2.69, 28.38], [0.04, 0.18, 28.15], [1.52, 7.03, 6.54], [1.52, 10.33, 6.56], [6.08, 11.58, 6.82], [1.52, 8.67, 7.42], [6.08, 8.66, 8.48], [6.08, 5.8, 8.71], [1.52, 11.58, 9.73], [3.04, 8.76, 10.43], [1.52, 9.96, 10.57], [1.52, 7.38, 10.64], [0.0, 8.56, 12.46], [3.04, 5.95, 12.54], [1.52, 7.16, 12.62], [0.0, 10.15, 13.43], [1.52, 10.11, 14.47], [1.52, 7.29, 14.55], [0.0, 7.25, 15.59], [1.52, 10.24, 16.4], [0.0, 11.45, 16.48], [0.0, 8.84, 16.57], [1.52, 10.01, 18.4], [1.52, 7.41, 18.49], [0.0, 8.62, 18.57], [1.52, 11.61, 19.37], [0.0, 11.56, 20.41], [0.0, 8.75, 20.5], [1.52, 8.71, 21.53], [3.04, 5.89, 22.34], [1.52, 7.1, 22.42], [1.52, 10.3, 22.51], [6.05, 11.49, 24.33], [3.04, 8.86, 24.34], [1.5, 10.04, 24.43], [6.04, 7.27, 25.32], [1.55, 7.23, 26.22], [1.49, 10.19, 26.28], [6.05, 10.19, 27.33], [1.52, 7.31, 28.08], [0.08, 8.59, 28.16], [0.07, 6.08, 28.38], [4.56, 1.22, 6.54], [4.56, 4.52, 6.56], [3.04, 5.78, 6.82], [4.56, 2.87, 7.42], [3.04, 2.85, 8.48], [3.04, 11.61, 8.71], [4.56, 5.77, 9.73], [6.08, 2.96, 10.43], [4.56, 4.15, 10.57], [4.56, 1.57, 10.64], [3.04, 2.75, 12.46], [6.08, 0.14, 12.54], [4.56, 1.35, 12.62], [3.04, 4.34, 13.43], [4.56, 4.3, 14.47], [4.56, 1.48, 14.55], [3.04, 1.44, 15.59], [4.56, 4.43, 16.4], [3.04, 5.64, 16.48], [3.04, 3.03, 16.57], [4.56, 4.21, 18.4], [4.56, 1.6, 18.49], [3.04, 2.81, 18.57], [4.56, 5.8, 19.37], [3.04, 5.76, 20.41], [3.04, 2.94, 20.5], [4.56, 2.9, 21.53], [6.08, 0.08, 22.34], [4.56, 1.29, 22.42], [4.56, 4.49, 22.51], [3.06, 5.65, 24.35], [6.09, 3.09, 24.52], [4.57, 4.29, 24.58], [3.1, 1.46, 25.24], [4.53, 1.44, 26.39], [4.55, 4.37, 26.61], [3.07, 4.35, 27.72], [4.73, 1.5, 28.36], [3.02, 2.59, 28.59], [2.69, 11.46, 28.62], [4.56, 7.03, 6.54], [4.56, 10.33, 6.56], [3.04, 11.58, 6.82], [4.56, 8.67, 7.42], [3.04, 8.66, 8.48], [3.04, 5.8, 8.71], [4.56, 11.58, 9.73], [6.08, 8.76, 10.43], [4.56, 9.96, 10.57], [4.56, 7.38, 10.64], [3.04, 8.56, 12.46], [6.08, 5.95, 12.54], [4.56, 7.16, 12.62], [3.04, 10.15, 13.43], [4.56, 10.11, 14.47], [4.56, 7.29, 14.55], [3.04, 7.25, 15.59], [4.56, 10.24, 16.4], [3.04, 11.45, 16.48], [3.04, 8.84, 16.57], [4.56, 10.01, 18.4], [4.56, 7.41, 18.49], [3.04, 8.62, 18.57], [4.56, 11.61, 19.37], [3.04, 11.56, 20.41], [3.04, 8.75, 20.5], [4.56, 8.71, 21.53], [6.08, 5.89, 22.34], [4.56, 7.1, 22.42], [4.56, 10.3, 22.51], [3.06, 11.48, 24.3], [6.04, 8.85, 24.39], [4.54, 10.08, 24.46], [3.08, 7.27, 25.23], [4.51, 7.25, 26.38], [4.48, 10.2, 26.38], [2.95, 10.14, 27.35], [4.64, 7.35, 28.35], [2.9, 8.65, 28.44], [2.96, 6.05, 28.64], [1.51, 6.31, 49.47], [2.86, 4.38, 48.39], [0.71, 6.32, 47.34], [4.48, 6.31, 47.18], [1.48, 4.38, 46.11], [5.25, 4.38, 46.04], [2.98, 6.31, 44.83], [4.5, 4.37, 43.88], [1.46, 6.31, 42.61], [6.01, 4.38, 41.65], [2.26, 6.31, 40.48], [4.56, 6.31, 40.32], [1.48, 4.38, 39.32], [3.78, 4.37, 39.17], [0.04, 6.3, 37.99], [4.58, 4.37, 37.04], [1.54, 6.3, 35.76], [3.07, 4.37, 34.86], [0.84, 6.29, 33.6], [4.58, 6.28, 33.61], [1.6, 4.37, 32.45], [5.37, 4.36, 32.59], [3.16, 6.24, 31.2], [4.75, 4.35, 30.42], [1.51, 10.18, 49.47], [2.86, 8.25, 48.39], [0.71, 10.19, 47.34], [4.48, 10.18, 47.18], [1.48, 8.25, 46.11], [5.25, 8.25, 46.04], [2.98, 10.18, 44.83], [4.5, 8.25, 43.88], [1.46, 10.19, 42.61], [6.01, 8.25, 41.65], [2.26, 10.19, 40.48], [4.56, 10.18, 40.32], [1.48, 8.25, 39.32], [3.78, 8.25, 39.17], [0.04, 10.17, 37.99], [4.58, 8.24, 37.04], [1.54, 10.17, 35.76], [3.08, 8.26, 34.79], [0.75, 10.17, 33.64], [4.5, 10.18, 33.41], [1.66, 8.26, 32.37], [5.47, 8.19, 32.71], [2.93, 10.2, 30.6], [4.72, 8.22, 30.56], [1.51, 2.44, 49.47], [2.86, 0.5, 48.39], [0.71, 2.45, 47.34], [4.48, 2.44, 47.18], [1.48, 0.51, 46.11], [5.25, 0.51, 46.04], [2.98, 2.44, 44.83], [4.5, 0.5, 43.88], [1.46, 2.44, 42.61], [6.01, 0.51, 41.65], [2.26, 2.44, 40.48], [4.56, 2.44, 40.32], [1.48, 0.51, 39.32], [3.78, 0.5, 39.17], [0.04, 2.43, 37.99], [4.58, 0.49, 37.04], [1.54, 2.43, 35.76], [3.08, 0.47, 34.8], [0.85, 2.44, 33.6], [4.59, 2.44, 33.63], [1.66, 0.46, 32.38], [5.47, 0.54, 32.7], [3.17, 2.48, 31.25], [4.74, 0.53, 30.54]], "largest_force_eV_per_A": 0.067}, "run_times": ["structure search with the learned potential PET-MAD and D3 (232 atoms): 508 s on 16 vCPUs (AMD EPYC).", "r²SCAN+rVV10 potentials and edges of a bulk crystal in our DFT code, 2 runs (10 to 16 atoms): 5 to 6 s each on 16 vCPUs (AMD EPYC).", "HSE06 band edges of a bulk crystal in our DFT code, 2 runs (10 to 16 atoms): 10 s each on 16 vCPUs (AMD EPYC).", "r²SCAN+rVV10 relaxation of a slab in our DFT code, 3 runs (72 to 232 atoms): 100 to 2,241 s each on 16 vCPUs (AMD EPYC).", "r²SCAN+rVV10 single point of a slab in our DFT code, 3 runs (72 to 232 atoms): 50 to 547 s each on 16 vCPUs (AMD EPYC)."]}